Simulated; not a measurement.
{"formula": "MnTi4Te8", "space_group": "C2/m", "property": "magnetic ground state among collinear orders", "method": {"name": "r²SCAN+rVV10", "program": "dft", "known_error": "On metals of V to Ni other than oxides and halides in our tests, it told rightly whether a magnet has a net moment or is an antiferromagnet in 82 of 96, made strong magnets' net moments 14% too large on average, and gave moments to 13 of 22 that have no magnetic order. Its competing phases and elements may have used any of our builds. Put on one zero, their energies agreed within 0.13 meV per atom in nine of ten, but about one magnetic run in fifty ended in another state."}, "notes": ["The moments are spins alone, and a site's is that within a sphere whose radius is about 0.4 of its atom's shortest bond.", "A label such as Ti1 counts that element's sites, in the structure's order.", "The values with spin–orbit coupling rest on a further run, with no atom moved and the spins started along c. All the others leave it out.", "Moments that are too large can reverse the polarisation's sign, as they do in iron.", "In our tests, without rVV10, r²SCAN made most magnetic metals' net moments too large, a few by over half. A weak moment can be several times too large, and even a large one may not be real."], "caution": "Some of these results are doubtful; see the notes after them.", "structure": {"cell": {"a": 13.088, "b": 7.751, "c": 9.302, "beta": 134.12}, "sites": [["Mn", "2a", 0, 0, 0], ["Ti", "4h", 0, 0.2698, 0.5], ["Ti", "4i", 0.2527, 0, 0.0111], ["Te", "4i", 0.0398, 0, 0.3381], ["Te", "4i", 0.4536, 0, 0.6712], ["Te", "8j", 0.2084, 0.2557, 0.1719]], "relaxed_in": "r²SCAN+rVV10", "starting_structure": "a guess, made by putting other elements into another crystal's structure, and relaxing or resizing it with learned potentials"}, "values": {"magnetic_order": "ferrimagnetic", "kind_of_order_is_decided_in_this_method": true, "net_moment_μB_per_formula_unit": 2.83, "magnetisation_T": 0.097, "site_moments_μB": {"Mn": 4.16, "Ti1": -0.35, "Ti2": -0.39, "Te1": 0.03, "Te2": 0.03, "Te3": 0.03}, "spin_polarisation_at_fermi_level_percent": -60, "with_spin_orbit": {"sizes_of_spin_moments_μB": {"Mn": 4.16, "Ti": 0.38}, "net_spin_moment_μB_per_formula_unit": 2.82}, "without_it_on_the_same_k_points": {"sizes_of_spin_moments_μB": {"Mn": 4.16, "Ti": 0.37}, "net_spin_moment_μB_per_formula_unit": 2.79}, "list_of_orders": [{"order": "parallel spins on Mn with Ti1 and Ti2 opposed", "energy_meV_per_magnetic_atom": 0}, {"order": "spins opposed in none of the Mn–Mn pairs at 7.61 Å and half at 7.72 Å (0.4 μB on only 3/4 of the Ti)", "energy_meV_per_magnetic_atom": 14.5}, {"order": "spins opposed in half of the Mn–Mn pairs at 7.61 Å and half at 7.72 Å", "energy_meV_per_magnetic_atom": 23}, {"order": "spins opposed in none of the Mn–Mn pairs at 7.61 Å and all at 7.72 Å (0.4 μB on only half of the Ti)", "energy_meV_per_magnetic_atom": 32}, {"order": "spins opposed in all of the Mn–Mn pairs at 7.61 Å and all at 7.72 Å (0.2 μB on Ti)", "energy_meV_per_magnetic_atom": 41}]}, "ground_state": {"method": "r²SCAN+rVV10", "program": "dft", "energy_above_hull_meV_per_atom": 3}, "notes_on_the_results": {"notes": ["By their coarse meshes of k-points, the list's energies can be several meV off.", "The polarisation is averaged over about 0.1 eV, and is negative since it favours the minority spin.", "This is the lowest state found from seven collinear starts. The list's distances and energies, per Mn, are from rougher runs with fewer k-points, on the structure relaxed from parallel spins. With the two compared states relaxed and with the full k-points, the best other state of short period whose large spins aren't parallel (spins opposed in half of the pairs at 7.61 Å and half at 7.72 Å) lies 23 meV per Mn higher. An order that turns over less often, as with two layers up and two down, or unevenly, as with one spin in four, lies closer to parallel spins, at +8.5 meV per Mn with the full k-points, but isn't counted as the best other state. The list leaves out further states, from +47 up."]}}